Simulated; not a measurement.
{"formula": "Fr3LaSb2O6", "space_group": "P-3m1", "property": "orbital make-up of the electronic states", "method": {"name": "r²SCAN, with Löwdin's projections of the states", "program": "our DFT code", "known_error": "In our tests on 61 crystals, our DFT code and VASP agreed within 0.05 eV on a centre and 1 point on a share nine times in ten, but another choice of orbitals often changes a share by 10 to 60% of itself, and typically moves a centre by 0.1 eV, or by 0.3 for an early metal's d and 0.7 for a metal's p."}, "notes": ["Our DFT code projects the states on free atoms' orbitals, made orthogonal by Löwdin's method, and our own script averages over energy, so counts and shares are approximate.", "A shell's centre is the mean energy of the middle 80% of its filled states, over all its element's atoms, and its marks are the means around their 10% and 90% points. Its count includes its share of the bonds, so a formally empty shell has one too.", "What a shell has below the lowest energy that is counted, as in the 2s bands of N, O and F, is left out, so its count can be short.", "Energies are from the valence-band top, and states are counted down to −12 eV, or −17 for Sb 5s. A shell may have gaps between its marks, so its centre is a mean and needn't be a level. Weight in a distant band can pull a mark far out, and the centre too.", "The shares of the highest filled and the lowest empty state are means over any states that are degenerate with them. Those within 0.3 eV can differ, since a flatter band nearby can outweigh that state.", "The d shell of La is wide enough to take in part of the neighbours' states, so its weight in the filled states can be too high.", "The f shell of La is empty in the free atom, so its count is mixed in from other states, and its weight in the filled states depends much on the projection.", "These states are calculated without spin–orbit coupling, which would split Sb 5p.", "The remaining notes are on the crystal's structure and ground state.", "Nearly all the compounds of Fr from which the hull is built are copies of like elements' compounds, so a missing competing phase is likelier than usual.", "The gap in r²SCAN is typically 20 to 30% too narrow, by our tests."], "caution": "Some of these results are doubtful; see the notes after them.", "values": {"filled_shells": {"La 5d": {"electrons_per_atom": 1.2, "centre_eV": -2.76, "lower_mark_eV": -6.5, "upper_mark_eV": -0.9}, "La 4f": {"electrons_per_atom": 0.2, "centre_eV": -1.68, "lower_mark_eV": -4.2, "upper_mark_eV": -0.3}, "Sb 5s": {"electrons_per_atom": 1.3, "centre_eV": -6.28, "lower_mark_eV": -7.6, "upper_mark_eV": -0.4}, "Sb 5p": {"electrons_per_atom": 1.8, "centre_eV": -2.79, "lower_mark_eV": -5.0, "upper_mark_eV": -0.4}, "O 2p": {"electrons_per_atom": 5.0, "centre_eV": -1.83, "lower_mark_eV": -4.5, "upper_mark_eV": -0.7}}, "shares_within_0.3_eV_of_the_valence_band_top_percent": {"O 2p": 61, "Sb 5p": 16, "Sb 5s": 12, "La 5d": 2, "La 4f": 1, "the rest": 8}, "shares_within_0.3_eV_of_the_conduction_band_bottom_percent": {"Sb 5p": 34, "O 2p": 13, "La 5d": 2, "La 4f": 2, "Sb 5s": 1, "the rest": 47}, "shares_of_the_highest_filled_state_percent": {"O 2p": 62, "Sb 5p": 17, "Sb 5s": 12, "La 4f": 2, "the rest": 8}, "shares_of_the_lowest_empty_state_percent": {"Sb 5p": 29, "O 2p": 12, "La 5d": 1, "La 4f": 1, "the rest": 56}}, "structure": {"cell": {"a": 6.466, "c": 8.125}, "sites": [["Fr", "1a", 0, 0, 0], ["Fr", "2d", "1/3", "2/3", 0.3241], ["La", "1b", 0, 0, 0.5], ["Sb", "2d", "1/3", "2/3", 0.7812], ["O", "6i", 0.179, 0.821, 0.6708]], "relaxed_in": "r²SCAN", "starting_structure": "a guess, made by putting other elements into another crystal's structure, with its cell estimated from like compounds, by learned potentials and a fit to DFT's volumes"}, "ground_state": {"method": "r²SCAN", "program": "our DFT code", "energy_above_hull_meV_per_atom": 0, "magnetic_order": "none"}, "notes_on_the_results": {"notes": ["The rest of the states lies in shells that aren't named, such as most elements' outer s, or in no orbital, as between the atoms. At the conduction-band bottom it is so large that the named shells are a poor description. Most metals' empty p shells aren't projected on, so their neighbours' counts and shares take in part of that weight."]}, "run_times": {"this_property": ["Our DFT code, r²SCAN single point with density of states (12 atoms, 75 k-points, 700-point k-mesh for the density of states): 18 s on 16 vCPUs (Intel Xeon)."]}}